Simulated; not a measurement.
{"formula": "Hf2V2O8(SO4)", "space_group": "Cc", "property": "band gap", "method": {"name": "HSE06, without phonons or spin–orbit coupling, but for the values that name the coupling", "program": "dft"}, "notes": ["The change that spin–orbit coupling makes to the gap is from HSE06 made self-consistent with it.", "Coordinates of k are in the reciprocal axes of the conventional cell."], "structure": {"cell": {"a": 15.86, "b": 9.116, "c": 9.53, "beta": 124.81}, "sites": [["Hf", "4a", 0, 0.2456, 0], ["Hf", "4a", 0.2198, 0.2494, 0.6469], ["V", "4a", 0.1067, 0.4635, 0.8246], ["V", "4a", 0.2494, 0.1043, 0.3223], ["S", "4a", 0.4705, 0.3866, 0.8273], ["O", "4a", 0.0263, 0.3563, 0.8482], ["O", "4a", 0.0369, 0.4168, 0.1585], ["O", "4a", 0.0588, 0.1818, 0.4835], ["O", "4a", 0.1437, 0.1591, 0.1342], ["O", "4a", 0.1795, 0.3561, 0.7879], ["O", "4a", 0.1853, 0.4374, 0.5039], ["O", "4a", 0.2311, 0.1301, 0.4796], ["O", "4a", 0.2688, 0.0772, 0.8088], ["O", "4a", 0.3491, 0.2103, 0.3621], ["O", "4a", 0.3765, 0.309, 0.7848], ["O", "4a", 0.461, 0.4584, 0.3587], ["O", "4a", 0.4809, 0.3761, 0.6843]], "relaxed_in": "r²SCAN", "starting_structure": "a guess, made by putting other elements into another crystal's structure, and relaxing or resizing it with learned potentials"}, "values": {"band_gap_eV": 4.59, "gap_type": "indirect", "valence_top_at": "Γ", "conduction_bottom_at": "zone-boundary point k = (0.5, 0.5, 0)", "least_direct_gap_eV": 4.67, "least_direct_gap_at": "zone-boundary point k = (0.5, 0.5, 0)", "band_gap_with_spin_orbit_eV": 4.59, "least_direct_gap_with_spin_orbit_eV": 4.67}, "ground_state": {"method": "r²SCAN", "program": "dft", "energy_above_hull_meV_per_atom": 0, "band_gap_eV": 3.46, "band_gap_with_spin_orbit_eV": 3.45, "magnetic_order": "none"}, "notes_on_the_results": {"on_the_method": {"known_error": "In our tests on 35 oxides of early transition metals to which it gave over 4 eV, HSE06's gap was always wider than the measured one, mostly an edge of absorption, by 1.0 eV on average."}}, "run_times": {"this_property": ["HSE06 single point with band energies (34 atoms, 2×2×2 k-mesh, bands at 2 k-points): 42 s on 16 vCPUs (AMD EPYC).", "HSE06 single point (34 atoms, 2×2×2 k-mesh): 21 s on 16 vCPUs (AMD EPYC).", "HSE06+SOC single point (34 atoms, 2×2×2 k-mesh): 79 s on 32 vCPUs (AMD EPYC).", "Together these used 59 vCPU-minutes."]}}